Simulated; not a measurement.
{"material": "P-4m2 HgCdTe₂(100) [zincblende (110)] on P4₂/nmc Zn₃P₂(100)", "family": "junctions of semiconductors and insulators", "design": {"substrate": "Zn3P2", "film": "HgCdTe2", "fit": 1}, "method": "One abrupt interface between two stoichiometric slabs in vacuum, at 0 K, with the film strained to the substrate. Indices are on the axes of each space group's standard setting. Each crystal was relaxed beforehand in r²SCAN+rVV10 in VASP. The learned potential PET-MAD ranked its faces and endings, and with D3 chose the arrangement, and but for magnetic metals and some other magnets set the film's thinning and inner displacements and each slab's far face, which DFT holds as they are. r²SCAN+rVV10 in our DFT code (PAW, 480 eV, dipole correction) relaxed up to 6 Å on each side of the interface, and the same atoms of each slab alone, for up to three pairs of endings. The values are those of the pair with the highest work of separation less the cost of its two cuts, which is the potential's less what the bare slabs gain in DFT. Band edges are those of the unstrained bulk crystals in HSE06, plus any spin–orbit shift from r²SCAN in VASP, lined up by the atoms' potentials in each slab's middle, and followed to the interface along any field there.", "check_against_measurements": {"summary": "The valence offsets were compared with published measurements on 103 pairs, whatever face was measured, and the conduction offsets on 40, many of them derived from measured gaps. They were 0.91 and 0.93 eV off (root mean square). Half of the valence offsets were within 0.38 eV, but 19 missed by over 1 eV, and the worst by 3.9 eV. Sorted afterwards, those with a face that is said to be made neutral by a partly filled plane, or with a warning of a field, did no better than predicting no change, and those with a gap of over 6 eV were about 1.2 eV off. The work and the dipole are unchecked. About a fifth of the library was added after this comparison: most of its magnets, ordered alloys and semimetals, every crystal of over 24 atoms, and those with Pr, Nd or a noble gas.", "properties": {"valence offset": {"bar": "missed, with a mean error in a change of 0.92 eV, against a bar of 0.35 and 1.76 for predicting no change", "least_change_taken_as_resolved": "0.95 eV"}, "conduction offset": {"bar": "missed, with a mean error in a change of 0.70 eV, against a bar of 0.35 and 1.42 for predicting no change", "least_change_taken_as_resolved": "0.95 eV"}}}, "warnings": ["Spin–orbit coupling may close or invert HgCdTe₂'s gap, which these edges don't allow for, so they may be out by a few tenths of an eV.", "Under this face, HgCdTe₂'s ordered cell has planes with unlike shares of Hg and Cd, where a random alloy's are alike. So its bare levels and the values belong to this ordering and ending, and needn't be the alloy's.", "Only those faces of Zn₃P₂ that have small cells were tried, so it may have one of lower energy.", "HgCdTe₂ is a small ordered cell, which stands for a crystal whose mixed atoms are usually disordered. Its gap and band edges may differ from a random one's by a few tenths of an eV.", "Nothing tests how far the two crystals would react in time, or whether this interface could be grown. Other faces, endings or oxygen contents can give very different values."], "caution": "Some of these results are doubtful; see the notes after them.", "substrate": {"formula": "Zn3P2", "space_group": "P4_2/nmc", "lattice_lengths_A": [7.996, 7.996, 11.306], "face": "(100)", "cells_in_the_ending": 1, "outer_planes_before_relaxing": "Zn₄P₄, Zn₂ at 0.5 Å, Zn₆P₄ at 2.3 Å", "on_the_relaxed_bare_face": "each element's outermost atom lies at a depth of 0.0 Å for P and 0.2 Å for Zn", "hse06_gap_eV": 1.17, "r2scan_rvv10_gap_without_spin_orbit_coupling_eV": 0.67, "spin_orbit_coupling_included": true, "bare_ionisation_energy_eV": 5.2, "bare_electron_affinity_eV": 4.03}, "film": {"formula": "HgCdTe2", "space_group": "P-4m2", "lattice_lengths_A": [4.609, 4.609, 6.555], "face": "(100)", "cells_in_the_ending": 1, "outer_planes_before_relaxing": "HgTe, CdTe at 2.3 Å", "on_the_relaxed_bare_face": "each element's outermost atom lies at a depth of 0.0 Å for Te, 0.8 Å for Hg and 2.4 Å for Cd", "note": "The lattice lengths are the unstrained crystal's, and the bare levels the strained film's.", "hse06_gap_eV": 0.43, "r2scan_rvv10_gap_without_spin_orbit_coupling_eV": 0.29, "spin_orbit_coupling_included": true, "bare_ionisation_energy_eV": 5.21, "bare_electron_affinity_eV": 4.78}, "fit": "3 cells of HgCdTe₂(100) on 1 of Zn₃P₂(100), with [011] along [010], in 90.4 Å² and 180 atoms; the film is strained by +0.1% and −0.4% in the plane and +0.3% along its normal", "values": {"valence_offset_eV": -0.33, "conduction_offset_eV": -1.07, "work_of_separation_J_per_m2": 0.62, "shortest_distance_across_A": 2.5, "interface_dipole_eV": -0.32, "alignment": "staggered (type II), with the lower conduction edge in HgCdTe₂ and the higher valence edge in Zn₃P₂"}, "standard_errors": {"valence_offset_eV": 0.2, "conduction_offset_eV": 0.2, "interface_dipole_eV": 0.2}, "definitions": {"valence_offset_eV": "The film's valence edge less the substrate's.", "conduction_offset_eV": "The film's conduction edge less the substrate's.", "work_of_separation_J_per_m2": "The energy to part the interface into two relaxed slabs, with the film still strained.", "shortest_distance_across_A": "The shortest distance between an atom of the substrate and one of the film.", "interface_dipole_eV": "How far joining raises the film's levels against the substrate's, from where a common vacuum level puts them.", "standard_errors": "Rough allowances for tied endings, a field in a slab, charge in r²SCAN's bands or a semimetal's gap on the k-mesh. They aren't statistical, and leave out the method's own error."}, "search": ["the learned potential PET-MAD, with D3's dispersion, relaxed 96 placings of 6 pairs of endings, and has a work of separation of 0.74 J/m² for this one", "Zn₃P₂ ends, before relaxing and in one cell of its face, in Zn₄P₄, Zn₂ at 0.5 Å, Zn₆P₄ at 2.3 Å", "HgCdTe₂ ends, before relaxing and in one cell of its face, in HgTe, CdTe at 2.3 Å", "HgCdTe₂'s indices are on its ordered cell's axes, and its (100) is the (110) face of its parent zincblende"], "other_endings": ["in the same DFT with HgCdTe₂ ending in CdTe, HgTe at 2.3 Å, which ranks 0.04 J/m² behind: valence offset −0.49 eV, conduction offset −1.23 eV, dipole −0.60 eV and work of separation 0.58 J/m², with a bare ionisation energy of 5.09 eV for HgCdTe₂ and Cd–P nearest across (its joined cell's furthest atom, of Cd, moved 0.74 Å; less sure, for charge in r²SCAN's own bands)", "in the same DFT with Zn₃P₂ ending in Zn₆P₄, Zn₄P₄ at 1.9 Å, Zn₂ at 2.3 Å and HgCdTe₂ ending in CdTe, HgTe at 2.3 Å, which ranks 0.07 J/m² behind: valence offset −0.51 eV, conduction offset −1.25 eV, dipole −0.56 eV and work of separation 0.55 J/m², with a bare ionisation energy of 5.14 eV for Zn₃P₂, a bare ionisation energy of 5.09 eV for HgCdTe₂ and Cd–P nearest across (its joined cell's furthest atom, of Zn, moved 2.10 Å; less sure, for charge in r²SCAN's own bands and a rearranged joined cell)"], "bonding": "shortest distance across 2.50 Å (Te–P, the film's atom first); contacts within 1.17 times their covalent radii and 0.7 Å of both atoms' shortest: Te–P 1.1 per nm² at 2.50 Å, Hg–P 2.2 per nm² at 2.54–2.70 Å, Te–Zn 3.3 per nm² at 2.59–2.65 Å, Hg–Zn 3.3 per nm² at 2.60–2.79 Å", "structure": {"cell_A": [[7.996, 0.0, 0.0], [0.0, 11.306, 0.0], [0.0, 0.0, 60.48]], "symbols": "Zn Zn Zn Zn Zn Zn P P P P Zn Zn P P Zn Zn P P Zn Zn Zn Zn Zn Zn Zn Zn P P P P Zn Zn P P Zn Zn P P Zn Zn Zn Zn Zn Zn Zn Zn P P P P Zn Zn P P Zn Zn P P Zn Zn Zn Zn Zn Zn Zn Zn P P P P Zn Zn P P Zn Zn P P Zn Zn Zn Zn Zn Zn Zn Zn P P P P Zn Zn P P Zn Zn P P Zn Zn Zn Zn Zn Zn Zn Zn P P P P Zn Zn P P Zn Zn P P Zn Zn Cd Te Hg Te Cd Te Hg Te Cd Te Hg Te Cd Te Hg Te Cd Te Hg Te Cd Te Hg Te Cd Te Hg Te Cd Te Hg Te Cd Te Hg Te Cd Te Hg Te Cd Te Hg Te Cd Te Hg Te Cd Te Hg Te Cd Te Hg Te Cd Te Hg Te", "substrate_atoms": 120, "positions_from_the_learned_potential_A": [[2.53, 4.13, 8.25], [5.47, 4.11, 8.26], [6.01, 7.54, 7.98], [1.99, 7.54, 7.98], [6.55, 1.63, 8.31], [1.49, 1.64, 8.29], [0.0, 3.18, 7.5], [8.0, 8.48, 7.55], [4.0, 8.45, 7.57], [3.99, 2.56, 7.45], [0.0, 10.11, 9.16], [3.99, 10.13, 9.1], [2.01, 5.75, 9.75], [5.99, 5.75, 9.74], [0.01, 4.2, 9.7], [4.01, 1.66, 9.67], [2.01, 11.27, 9.75], [5.98, 11.27, 9.75], [0.0, 7.16, 9.76], [4.0, 7.2, 9.81], [1.73, 1.33, 11.73], [6.27, 1.33, 11.73], [6.0, 9.63, 11.77], [2.0, 9.63, 11.76], [5.7, 4.45, 11.72], [2.3, 4.46, 11.73], [4.0, 2.83, 11.68], [4.0, 8.49, 11.75], [0.0, 8.5, 11.71], [8.0, 2.92, 11.67], [4.0, 6.86, 13.44], [0.0, 6.96, 13.44], [2.03, 0.0, 13.67], [5.97, 0.0, 13.67], [4.0, 1.66, 13.68], [0.0, 4.0, 13.73], [1.97, 5.65, 13.73], [6.03, 5.65, 13.73], [4.0, 10.0, 13.96], [0.0, 10.1, 13.96], [2.26, 4.35, 15.7], [5.74, 4.35, 15.7], [6.02, 7.31, 15.7], [1.97, 7.31, 15.7], [6.26, 1.21, 15.7], [1.74, 1.21, 15.7], [0.0, 2.79, 15.7], [0.0, 8.52, 15.7], [4.0, 8.43, 15.7], [4.0, 2.77, 15.7], [0.0, 10.1, 17.44], [4.0, 10.0, 17.44], [1.97, 5.65, 17.67], [6.03, 5.65, 17.67], [0.0, 4.0, 17.67], [4.0, 1.66, 17.73], [2.03, 0.0, 17.73], [5.97, 0.0, 17.73], [0.0, 6.96, 17.96], [4.0, 6.86, 17.96], [1.74, 1.31, 19.7], [6.26, 1.31, 19.7], [5.97, 9.65, 19.7], [2.02, 9.65, 19.7], [5.74, 4.45, 19.7], [2.26, 4.45, 19.7], [4.0, 2.86, 19.7], [4.0, 8.44, 19.7], [0.0, 8.53, 19.7], [0.0, 2.88, 19.7], [4.0, 6.86, 21.44], [0.0, 6.96, 21.44], [2.03, 0.0, 21.67], [5.97, 0.0, 21.67], [4.0, 1.66, 21.67], [0.0, 4.0, 21.72], [1.97, 5.65, 21.73], [6.03, 5.65, 21.73], [4.0, 10.0, 21.96], [0.0, 10.1, 21.96], [2.26, 4.35, 23.7], [5.74, 4.35, 23.7], [6.02, 7.31, 23.7], [1.97, 7.31, 23.7], [6.26, 1.21, 23.7], [1.74, 1.21, 23.7], [0.0, 2.79, 23.7], [0.0, 8.52, 23.7], [4.0, 8.43, 23.7], [4.0, 2.77, 23.7], [0.01, 10.04, 25.57], [4.02, 9.96, 25.54], [1.96, 5.57, 25.67], [6.05, 5.6, 25.63], [7.97, 3.93, 25.74], [3.96, 1.62, 25.71], [2.04, 11.3, 25.65], [5.98, 0.03, 25.64], [0.02, 6.89, 25.89], [3.99, 6.74, 25.95], [1.74, 1.22, 27.64], [6.24, 1.39, 27.55], [5.98, 9.57, 27.88], [2.01, 9.44, 27.95], [5.58, 4.56, 27.71], [2.13, 4.42, 27.89], [3.96, 2.9, 27.66], [4.02, 8.41, 27.52], [7.97, 8.47, 27.53], [0.08, 2.89, 27.85], [4.16, 7.17, 29.52], [0.08, 7.1, 29.43], [2.03, 11.12, 29.53], [5.95, 11.29, 29.43], [4.02, 1.51, 29.5], [7.34, 3.69, 29.95], [2.14, 6.0, 29.69], [6.16, 5.74, 29.66], [4.02, 10.4, 30.43], [7.97, 0.24, 30.48], [5.92, 2.71, 52.2], [3.51, 1.59, 53.03], [2.38, 2.38, 50.6], [7.66, 1.47, 50.43], [6.28, 2.45, 48.17], [3.62, 1.5, 48.17], [2.3, 2.47, 45.86], [7.61, 1.54, 45.86], [6.28, 2.45, 43.55], [3.62, 1.5, 43.55], [2.3, 2.47, 41.24], [7.61, 1.54, 41.24], [6.28, 2.45, 38.93], [3.62, 1.5, 38.93], [2.3, 2.47, 36.62], [7.61, 1.54, 36.61], [6.28, 2.39, 34.31], [3.68, 1.41, 34.4], [3.22, 2.28, 31.74], [7.94, 2.27, 32.04], [0.59, 6.48, 52.2], [6.18, 5.36, 53.03], [5.04, 6.15, 50.6], [2.33, 5.24, 50.43], [0.95, 6.22, 48.17], [6.28, 5.27, 48.17], [4.96, 6.24, 45.86], [2.28, 5.31, 45.86], [0.95, 6.22, 43.55], [6.28, 5.27, 43.55], [4.96, 6.24, 41.24], [2.28, 5.31, 41.24], [0.95, 6.22, 38.93], [6.28, 5.27, 38.93], [4.96, 6.24, 36.62], [2.28, 5.31, 36.61], [1.06, 6.44, 34.3], [6.44, 5.25, 34.43], [5.22, 5.49, 31.99], [2.4, 5.13, 32.02], [3.26, 10.25, 52.2], [0.85, 9.13, 53.03], [7.71, 9.92, 50.6], [4.99, 9.01, 50.43], [3.61, 9.99, 48.17], [0.95, 9.04, 48.17], [7.63, 10.01, 45.86], [4.95, 9.07, 45.86], [3.61, 9.99, 43.55], [0.95, 9.04, 43.55], [7.63, 10.01, 41.24], [4.95, 9.07, 41.24], [3.61, 9.99, 38.93], [0.95, 9.04, 38.93], [7.63, 10.01, 36.62], [4.95, 9.07, 36.61], [3.54, 9.86, 34.29], [0.82, 9.22, 34.21], [7.84, 8.66, 31.45], [4.7, 8.61, 32.03]], "relaxed_positions_A": [[2.53, 4.13, 8.25], [5.47, 4.11, 8.26], [6.01, 7.54, 7.98], [1.99, 7.54, 7.98], [6.55, 1.63, 8.31], [1.49, 1.64, 8.29], [0.0, 3.18, 7.5], [8.0, 8.48, 7.55], [4.0, 8.45, 7.57], [3.99, 2.56, 7.45], [0.0, 10.11, 9.16], [3.99, 10.13, 9.1], [2.01, 5.75, 9.75], [5.99, 5.75, 9.74], [0.01, 4.2, 9.7], [4.01, 1.66, 9.67], [2.01, 11.27, 9.75], [5.98, 11.27, 9.75], [0.0, 7.16, 9.76], [4.0, 7.2, 9.81], [1.73, 1.33, 11.73], [6.27, 1.33, 11.73], [6.0, 9.63, 11.77], [2.0, 9.63, 11.76], [5.7, 4.45, 11.72], [2.3, 4.46, 11.73], [4.0, 2.83, 11.68], [4.0, 8.49, 11.75], [0.0, 8.5, 11.71], [8.0, 2.92, 11.67], [4.0, 6.86, 13.44], [0.0, 6.96, 13.44], [2.03, 0.0, 13.67], [5.97, 0.0, 13.67], [4.0, 1.66, 13.68], [0.0, 4.0, 13.73], [1.97, 5.65, 13.73], [6.03, 5.65, 13.73], [4.0, 10.0, 13.96], [0.0, 10.1, 13.96], [2.26, 4.35, 15.7], [5.74, 4.35, 15.7], [6.02, 7.31, 15.7], [1.97, 7.31, 15.7], [6.26, 1.21, 15.7], [1.74, 1.21, 15.7], [0.0, 2.79, 15.7], [0.0, 8.52, 15.7], [4.0, 8.43, 15.7], [4.0, 2.77, 15.7], [0.0, 10.1, 17.44], [4.0, 10.0, 17.44], [1.97, 5.65, 17.67], [6.03, 5.65, 17.67], [0.0, 4.0, 17.67], [4.0, 1.66, 17.73], [2.03, 0.0, 17.73], [5.97, 0.0, 17.73], [0.0, 6.96, 17.96], [4.0, 6.86, 17.96], [1.74, 1.31, 19.7], [6.26, 1.31, 19.7], [5.97, 9.65, 19.7], [2.02, 9.65, 19.7], [5.74, 4.45, 19.7], [2.26, 4.45, 19.7], [4.0, 2.86, 19.7], [4.0, 8.44, 19.7], [0.0, 8.53, 19.7], [0.0, 2.88, 19.7], [4.0, 6.86, 21.44], [0.0, 6.96, 21.44], [2.03, 0.0, 21.67], [5.97, 0.0, 21.67], [4.0, 1.66, 21.67], [0.0, 4.0, 21.72], [1.97, 5.65, 21.73], [6.03, 5.65, 21.73], [4.0, 10.0, 21.96], [0.0, 10.1, 21.96], [2.26, 4.35, 23.7], [5.74, 4.35, 23.7], [6.02, 7.31, 23.7], [1.97, 7.31, 23.7], [6.26, 1.21, 23.7], [1.74, 1.21, 23.7], [0.0, 2.79, 23.7], [0.0, 8.52, 23.7], [4.0, 8.43, 23.7], [4.0, 2.77, 23.7], [-0.0, 10.06, 25.48], [4.03, 10.0, 25.44], [1.96, 5.59, 25.69], [6.06, 5.63, 25.67], [7.97, 3.94, 25.74], [3.97, 1.67, 25.75], [2.04, 11.3, 25.73], [5.97, 0.02, 25.64], [0.04, 6.94, 25.92], [3.97, 6.76, 25.96], [1.72, 1.2, 27.73], [6.29, 1.33, 27.55], [6.02, 9.67, 27.64], [2.05, 9.58, 27.6], [5.63, 4.54, 27.71], [2.1, 4.42, 27.83], [3.95, 2.92, 27.75], [4.06, 8.43, 27.61], [8.02, 8.53, 27.61], [0.07, 2.85, 27.84], [4.16, 6.94, 29.43], [0.06, 7.1, 29.45], [2.12, 11.25, 29.74], [5.86, 11.23, 29.42], [4.09, 1.42, 29.46], [7.3, 3.61, 29.93], [2.09, 5.93, 29.66], [6.19, 5.69, 29.7], [4.0, 9.78, 29.87], [7.89, -0.15, 30.44], [5.87, 2.5, 52.16], [3.46, 1.38, 52.99], [2.33, 2.17, 50.56], [7.61, 1.27, 50.39], [6.23, 2.24, 48.13], [3.57, 1.29, 48.14], [2.25, 2.26, 45.83], [7.56, 1.33, 45.82], [6.23, 2.24, 43.51], [3.57, 1.29, 43.51], [2.25, 2.26, 41.21], [7.56, 1.33, 41.2], [6.23, 2.24, 38.89], [3.57, 1.29, 38.89], [2.25, 2.26, 36.58], [7.56, 1.33, 36.58], [6.16, 2.31, 34.38], [3.57, 1.27, 34.25], [2.47, 1.76, 31.7], [7.58, 1.99, 31.97], [0.54, 6.27, 52.16], [6.13, 5.15, 52.99], [5.0, 5.94, 50.56], [2.28, 5.04, 50.39], [0.9, 6.01, 48.13], [6.24, 5.06, 48.14], [4.91, 6.03, 45.83], [2.23, 5.1, 45.82], [0.9, 6.01, 43.51], [6.24, 5.06, 43.51], [4.91, 6.03, 41.21], [2.23, 5.1, 41.2], [0.9, 6.01, 38.89], [6.24, 5.06, 38.89], [4.91, 6.03, 36.58], [2.23, 5.1, 36.58], [1.13, 6.14, 34.16], [6.45, 5.1, 34.43], [5.19, 5.52, 32.03], [2.43, 4.77, 31.85], [3.21, 10.04, 52.16], [0.8, 8.92, 52.99], [7.66, 9.71, 50.56], [4.95, 8.81, 50.39], [3.56, 9.78, 48.13], [0.91, 8.83, 48.14], [7.58, 9.8, 45.83], [4.9, 8.87, 45.82], [3.56, 9.78, 43.51], [0.91, 8.83, 43.51], [7.58, 9.8, 41.21], [4.9, 8.87, 41.2], [3.56, 9.78, 38.89], [0.91, 8.83, 38.89], [7.58, 9.8, 36.58], [4.9, 8.87, 36.58], [3.49, 9.72, 34.28], [0.8, 8.93, 34.24], [7.72, 8.68, 31.48], [4.59, 8.48, 32.03]], "largest_force_eV_per_A": 0.078}, "notes_on_the_results": {"warnings": ["In r²SCAN's narrower gaps the two crystals' bands overlap, so charge that passes between them may make the offsets too small.", "The joined cell has rearranged, moving an atom of Hg in HgCdTe₂ by 1.2 Å, and another search could end elsewhere."]}, "run_times": ["structure search with the learned potential PET-MAD and D3 (180 atoms): 876 s on 16 vCPUs (AMD EPYC).", "r²SCAN+rVV10 potentials and edges of a bulk crystal in our DFT code, 2 runs (4 to 40 atoms): 4 to 21 s each on 16 vCPUs (AMD EPYC).", "HSE06 band edges of a bulk crystal in our DFT code (40 atoms): 12 s on 60 vCPUs (AMD EPYC).", "HSE06 band edges of a bulk crystal in our DFT code (4 atoms): 8 s on 16 vCPUs (AMD EPYC).", "r²SCAN+rVV10 relaxation of a slab in our DFT code, 7 runs (60 to 180 atoms): 86 to 3,335 s each on 16 vCPUs (Intel Xeon).", "r²SCAN+rVV10 single point of a slab in our DFT code, 7 runs (60 to 180 atoms): 49 to 579 s each on 16 vCPUs (AMD EPYC, Intel Xeon)."]}